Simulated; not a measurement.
{"formula": "Ba4Pd3NbO12", "space_group": "R-3m", "property": "magnetic ground state among collinear orders", "method": {"name": "r²SCAN", "program": "dft", "known_error": "On oxides and halides that come out as metals without a U in our tests, it told rightly whether a magnet has a net moment or is an antiferromagnet in 25 of 44, and gave moments to 32 of 38 that have no magnetic order. Its competing phases and elements may have used any of our builds. Put on one zero, their energies agreed within 0.13 meV per atom in nine of ten, but about one magnetic run in fifty ended in another state."}, "notes": ["The moments are spins alone, and a site's is that within a sphere whose radius is about 0.4 of its atom's shortest bond.", "A label such as Pd2 counts that element's sites, in the structure's order.", "The polarisation is averaged over about 0.1 eV.", "Without a U, r²SCAN can turn an insulating oxide or halide with moments into a metal.", "r²SCAN can give a metal moments that are too large, or that the real one lacks, and can choose the wrong order."], "caution": "Some of these results are doubtful; see the notes after them.", "structure": {"cell": {"a": 5.772, "c": 29.357}, "sites": [["Ba", "6c", 0, 0, 0.2135], ["Ba", "6c", 0, 0, 0.3725], ["Pd", "3a", 0, 0, 0], ["Pd", "6c", 0, 0, 0.0903], ["Nb", "3b", 0, 0, 0.5], ["O", "18h", 0.1542, 0.8458, 0.956], ["O", "18h", 0.162, 0.838, 0.5385]], "relaxed_in": "r²SCAN", "starting_structure": "a guess, made by putting other elements into another crystal's structure, and relaxing or resizing it with learned potentials"}, "values": {"magnetic_order": "ferromagnetic", "kind_of_order_is_decided_in_this_method": false, "net_moment_μB_per_formula_unit": 1.0, "magnetisation_T": 0.041, "site_moments_μB": {"Pd2": 0.29, "Nb": 0.04, "O1": 0.04}, "spin_polarisation_at_fermi_level_percent": 100, "whole_band_gap_of_the_insulating_spin_eV": 1.76, "list_of_orders": [{"order": "parallel spins", "energy_meV_per_magnetic_atom": 0}, {"order": "spins opposed in all of the Pd2–Pd2 pairs at 5.30 Å and none at 5.58 Å", "energy_meV_per_magnetic_atom": 1.6}, {"order": "spins opposed in none of the Pd2–Pd2 pairs at 5.30 Å and 2/3 at 5.58 Å", "energy_meV_per_magnetic_atom": 13.7}, {"order": "no moments", "energy_meV_per_magnetic_atom": 47}]}, "ground_state": {"method": "r²SCAN", "program": "dft", "energy_above_hull_meV_per_atom": 25}, "notes_on_the_results": {"notes": ["By their coarse meshes of k-points, the list's energies can be several meV off.", "The magnetic order is undecided, since the lowest states are too close to rank with confidence. One of them has opposed spins and no net moment, and the values are for another.", "This is the lowest state found from ten collinear starts. The list's distances and energies, per magnetic atom, are from rougher runs with fewer k-points, on the structure relaxed from parallel spins. With the full k-points, and relaxed only where that promised a gain, the best other state lies 1.4 meV per magnetic atom higher. The atoms that count as magnetic here are 2/3 of the Pd.", "The Pd ions lie on a symmetry axis and, by a rough count from the net moment, may have their d level partly filled, and no run started from a Jahn–Teller distortion that alternates from ion to ion. So r²SCAN could have missed a gap that needs such a distortion, or an order of the orbitals or charges.", "The ground state's Fermi level lies about 0.2 eV above a gap of about 1.3 eV, with 1 electron between them for every 20 atoms. It is a half-metal, with its gap in the minority spin."]}}